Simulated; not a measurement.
{"title": "Ordered monolayers of R–SO₃H (R = butyl) on bare tetragonal SrTiO₃(001), TiO₂-ended", "method": "Plane-wave PAW DFT in VASP 6.6.1, at 0 K with no vibrations. rev-vdW-DF2 relaxed the structures, and r²SCAN+rVV10, optB88-vdW and BEEF-vdW are single points on those. The three vdW-DFs use VASP's recommended PAW datasets at 500 eV, and r²SCAN+rVV10 harder ones at 600 eV. The single points have real-space projectors, a dipole correction and on a metal a finer mesh of k-points than the relaxations. Smearing is Gaussian, of 0.15 eV on a metal and otherwise 0.03, and energies are extrapolated to none. At each density, rigid molecules with extended chains were packed from random starts, the learned potential PET-MAD-S with D3 relaxed and varied the best of those, and DFT relaxed the lowest few. The free molecule is the lowest of up to four conformers, with its chain extended. A second search on the potential began from the lowest arrangements of the heads and their protons that it had found with ethyl tails. Where a layer seemed to lie too high it had a further start, which was built from a like layer with another tail or on a like face, or came from a longer search on the potential.", "known_errors": "This kind of calculation missed our marks against measured monolayers, each of which was compared at its measured density, or else at the one with the lowest energy per molecule. For 33 layers the change of work function was off by 0.5 to 0.6 eV (69 to 87%, by the functional), mostly too negative, which is about as poor as guessing one value. Only 8 of those were measured from a clean face, and there rev-vdW-DF2 was off by 0.4 eV (56%). The tilts of 22 were off by 23° (109%), mostly too large. The thicknesses of 13 were off by 18%, and the densities of 18 by 19%, both mostly too small. The energies are unchecked. A second, harder search of 55 random layers found a packing over 0.1 eV lower for 3 of them, by up to 0.3 eV (16%). It moved their changes of work function, which depend strongly on the packing, by about 0.14 eV (12%) on average, and by up to 1.6 eV. Finer k-points moved 16 layers' energies by at most 0.02 eV (0.3% on average). The layer is a perfect crystal with at most three molecules in its cell, on a flat face. So small a cell can space the heads unevenly, which overstates a layer's crowding. A real layer has disordered chains, domains and pinholes, and may rebuild the face, as thiolates do on Cu, Ag and Au by binding adatoms. The search started from the stated form of the head, with acidic protons free to move, so another form may be lower. No barrier to forming the layer, or to its falling apart, was calculated. The energies leave out the entropy that a gas loses on binding, and any solvent, so they don't by themselves say which density forms. ", "face": {"name": "bare tetragonal SrTiO₃(001), TiO₂-ended", "made": "The slab was cut from the bulk crystal, with 5 planes, of which the lowest 2 are held. Its back is bare and relaxed. It keeps the lattice constants of r²SCAN+rVV10, and was relaxed again in each layer's own cell.", "caveat": "This slab is the plain cut of the crystal's low-temperature form, and leaves out any reconstruction of the real face."}, "molecule": {"formula": "C₄H₁₀O₃S", "smiles": "OS(=O)(=O)CCCC", "R": "butyl"}, "equation": "R–SO₃H → RSO₃* + H*", "notation": "* marks what is on the face, and a negative energy is downhill from the clean face and the gas. The H* is on one of the face's anions. A tilt is from the face's normal, and the thickness runs from the clean face's highest atom to each molecule's highest, both other than H, and is averaged over the cell's molecules. The change of work function is that of the vacuum level over the face, against that under the slab. It leaves out band bending.", "layers": [{"molecules_per_nm²": 4.95, "area_per_molecule_Å²": 20.2, "molecules_in_the_cell": 3, "k_points": "3×2", "energy_of_the_equation_per_molecule_eV": {"rev-vdW-DF2": -2.27, "r²SCAN+rVV10": -2.56, "optB88-vdW": -2.57, "BEEF-vdW": -1.8}, "energy_per_area_in_rev-vdW-DF2_eV_per_nm²": -11.3, "change_of_work_function_eV": {"rev-vdW-DF2": -0.47, "r²SCAN+rVV10": -0.33, "optB88-vdW": -0.46, "BEEF-vdW": -0.36}, "tilt_of_each_tail_degrees": [33, 35, 22], "thickness_Å": 7.6, "gauche_bonds_within_the_cell's_tails": 0, "each_molecule's_bonds_to_the_face_Å": ["O–Ti 2.07, O–Ti 2.07", "O–Ti 1.99", "O–Ti 1.91"], "packings_relaxed_with_the_potential": 480, "DFT's_other_packings_above_it_eV_per_molecule": [0.01, 0.02, 0.05]}, {"molecules_per_nm²": 3.3, "area_per_molecule_Å²": 30.3, "molecules_in_the_cell": 1, "k_points": "3×3", "energy_of_the_equation_per_molecule_eV": {"rev-vdW-DF2": -2.99, "r²SCAN+rVV10": -3.32, "optB88-vdW": -3.29, "BEEF-vdW": -2.59}, "energy_per_area_in_rev-vdW-DF2_eV_per_nm²": -9.9, "change_of_work_function_eV": {"rev-vdW-DF2": 0.56, "r²SCAN+rVV10": 0.67, "optB88-vdW": 0.58, "BEEF-vdW": 0.64}, "tilt_of_each_tail_degrees": [50], "thickness_Å": 5.8, "gauche_bonds_within_the_cell's_tails": 0, "each_molecule's_bonds_to_the_face_Å": ["O–Ti 2.05, O–Ti 2.06"], "packings_relaxed_with_the_potential": 233, "DFT's_other_packings_above_it_eV_per_molecule": [0.02, 0.14, 0.21]}, {"molecules_per_nm²": 2.2, "area_per_molecule_Å²": 45.4, "molecules_in_the_cell": 2, "k_points": "2×2", "energy_of_the_equation_per_molecule_eV": {"rev-vdW-DF2": -2.96, "r²SCAN+rVV10": -3.3, "optB88-vdW": -3.22, "BEEF-vdW": -2.57}, "energy_per_area_in_rev-vdW-DF2_eV_per_nm²": -6.5, "change_of_work_function_eV": {"rev-vdW-DF2": -0.1, "r²SCAN+rVV10": -0.04, "optB88-vdW": -0.1, "BEEF-vdW": -0.04}, "tilt_of_each_tail_degrees": [79, 66], "thickness_Å": 4.8, "gauche_bonds_within_the_cell's_tails": 0, "each_molecule's_bonds_to_the_face_Å": ["O–Ti 2.05, O–Ti 2.06", "O–Ti 2.07, O–Ti 2.09"], "packings_relaxed_with_the_potential": 445, "DFT's_other_packings_above_it_eV_per_molecule": [0.09, 0.12]}], "between_the_densities": {"molecules_per_nm²_with_the_lowest_energy_per_molecule": {"rev-vdW-DF2": 3.3, "r²SCAN+rVV10": 3.3, "optB88-vdW": 3.3, "BEEF-vdW": 3.3}, "one_density_is_within_0.05_eV_of_the_lowest_in_every_method": true, "energy_of_each_added_molecule_eV": {"from 2.20 to 3.30 per nm²": {"rev-vdW-DF2": -3.1, "r²SCAN+rVV10": -3.4, "optB88-vdW": -3.4, "BEEF-vdW": -2.6}, "from 3.30 to 4.95 per nm²": {"rev-vdW-DF2": -0.8, "r²SCAN+rVV10": -1.0, "optB88-vdW": -1.1, "BEEF-vdW": -0.2}}, "note": "An added molecule's energy is a small difference between two layers, which magnifies their errors several times."}, "structure_of_one_layer": {"molecules_per_nm²": 4.95, "cell_Å": [[5.502, 0.0, 0.0], [0.0, 11.005, 0.0], [0.0, 0.0, 36.0]], "atoms_Å": ["Ti 2.75 2.67 1.09 held", "Ti 5.50 10.92 1.09 held", "O 1.37 1.44 1.02 held", "O 4.13 4.18 1.00 held", "O 4.11 1.43 1.01 held", "O 1.38 4.19 1.01 held", "Sr 5.50 2.71 2.84 held", "Sr 2.74 10.96 2.84 held", "O 2.76 2.79 2.94 held", "O 5.49 0.02 2.94 held", "Ti 5.50 10.95 4.93", "Ti 2.77 2.72 4.96", "O 4.19 4.06 4.84", "O 1.30 1.45 4.98", "O 1.44 4.21 4.89", "O 4.06 1.31 4.94", "Sr 2.76 11.03 6.84", "Sr 5.52 2.75 6.84", "O -0.06 -0.14 6.93", "O 2.79 2.85 6.88", "Ti 2.70 2.67 8.97", "Ti 5.47 11.17 8.87", "O 1.42 1.27 8.67", "O 3.94 4.36 9.06", "O 4.17 1.55 8.67", "O 1.25 4.03 8.75", "Ti 2.75 8.17 1.09 held", "Ti 5.50 5.42 1.09 held", "O 1.37 6.94 1.02 held", "O 4.13 9.68 1.00 held", "O 4.11 6.93 1.01 held", "O 1.38 9.69 1.01 held", "Sr 5.50 8.21 2.84 held", "Sr 2.74 5.46 2.84 held", "O 2.76 8.29 2.94 held", "O 5.49 5.52 2.94 held", "Ti 5.51 5.45 4.92", "Ti 2.76 8.23 4.92", "O 4.19 9.57 4.84", "O 1.31 6.96 4.98", "O 1.44 9.72 4.87", "O 4.06 6.84 4.94", "Sr 2.81 5.41 6.83", "Sr 5.52 8.25 6.83", "O -0.12 5.35 6.87", "O 2.78 8.48 6.88", "Ti 2.80 8.10 8.76", "Ti 5.67 5.49 8.79", "O 1.47 6.77 8.39", "O 3.65 9.91 9.00", "O 4.22 7.04 8.69", "O 0.91 9.40 8.98", "O 0.53 6.03 10.75", "S 1.84 6.51 11.31", "O 2.92 5.56 11.16", "O 2.23 7.84 10.73", "C 1.53 6.76 13.04", "C 2.77 7.23 13.80", "C 2.59 7.03 15.30", "C 3.80 7.50 16.12", "H 1.19 5.77 13.37", "H 0.70 7.49 13.08", "H 2.96 8.30 13.57", "H 3.66 6.68 13.45", "H 2.40 5.96 15.50", "H 1.68 7.56 15.64", "H 4.71 6.96 15.81", "H 3.97 8.57 15.98", "H 3.65 7.31 17.19", "O 5.38 11.19 10.86", "S 4.62 10.27 11.82", "O 3.19 10.38 11.54", "O 5.18 8.92 11.75", "C 4.88 10.96 13.45", "C 5.95 10.29 14.30", "C 6.13 11.09 15.59", "C 7.24 10.55 16.49", "H 3.88 10.94 13.91", "H 5.16 12.01 13.27", "H 6.89 10.25 13.74", "H 5.65 9.25 14.53", "H 5.18 11.11 16.16", "H 6.36 12.13 15.32", "H 7.03 9.52 16.83", "H 8.21 10.53 15.95", "H 7.37 11.17 17.39", "O 7.46 1.43 12.95", "S 7.72 2.73 12.36", "O 8.13 2.57 10.87", "O 6.64 3.69 12.47", "C 9.20 3.37 13.12", "C 9.12 3.28 14.64", "C 10.35 3.89 15.30", "C 10.28 3.84 16.83", "H 9.32 4.40 12.76", "H 10.04 2.79 12.70", "H 9.01 2.22 14.95", "H 8.21 3.80 15.00", "H 10.46 4.94 14.96", "H 11.25 3.37 14.94", "H 9.39 4.37 17.21", "H 10.22 2.79 17.18", "H 11.17 4.29 17.29", "H 3.49 4.86 9.81", "H 3.23 10.25 9.85", "H 0.63 9.01 9.85"]}, "run_times": ["rev-vdW-DF2 relaxation of a molecule in VASP, with the learned potential PET-MAD-S choosing the steps, 3 runs (18 atoms): 219 to 421 s each on 32 vCPUs (AMD EPYC, Intel Xeon).", "single points of a molecule in VASP, in rev-vdW-DF2, optB88-vdW, BEEF-vdW (18 atoms): 311 s on 32 vCPUs (AMD EPYC).", "single points of a molecule in VASP, in r²SCAN+rVV10 (18 atoms): 372 s on 32 vCPUs (AMD EPYC).", "search over packings with the learned potential PET-MAD-S and D3, 12 runs (88 to 114 atoms): 667 to 1,581 s each on 32 vCPUs (AMD EPYC, Intel Xeon).", "rev-vdW-DF2 relaxation in VASP, with the learned potential PET-MAD-S choosing the steps, 11 runs (52 to 114 atoms): 430 to 2,522 s each on 32 vCPUs (AMD EPYC, Intel Xeon).", "single points in VASP, in rev-vdW-DF2, optB88-vdW, BEEF-vdW, 4 runs (52 to 114 atoms): 541 to 2,656 s each on 32 vCPUs (AMD EPYC, Intel Xeon).", "single points in VASP, in r²SCAN+rVV10, 6 runs (26 to 114 atoms): 417 to 2,542 s each on 32 vCPUs (AMD EPYC, Intel Xeon).", "single points in VASP, in rev-vdW-DF2, with spin, 2 runs (106 to 114 atoms): 461 to 1,420 s each on 32 vCPUs (AMD EPYC).", "search over packings with the learned potential PET-MAD-S and D3, 6 runs (38 to 44 atoms): 236 to 272 s each on 16 vCPUs (AMD EPYC, Intel Xeon).", "rev-vdW-DF2 relaxation in VASP, with the learned potential PET-MAD-S choosing the steps, 6 runs (26 to 44 atoms): 251 to 917 s each on 16 vCPUs (AMD EPYC, Intel Xeon).", "single points in VASP, in rev-vdW-DF2, optB88-vdW, BEEF-vdW, 2 runs (26 to 44 atoms): 330 to 479 s each on 16 vCPUs (AMD EPYC, Intel Xeon).", "single points in VASP, in rev-vdW-DF2, with spin (44 atoms): 328 s on 16 vCPUs (AMD EPYC)."]}